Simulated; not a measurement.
{"property": "nucleation of a metal on a surface: a small cluster, flat against heaped", "metal": "Pd", "atoms": 6, "substrate": "bare α-Al₂O₃(0001)", "series": ["Pd clusters on bare α-Al₂O₃(0001), by the number of atoms", "Clusters of 6 atoms on bare α-Al₂O₃(0001), by the metal", "Clusters of 6 Pd atoms, by the substrate"], "slab": "The slab was cut from the bulk crystal, with 4 Al–O₃–Al layers, of which the lowest is held. Its back is bare and relaxed. Its cell has 140 atoms.", "method": "Plane-wave PAW DFT, with a dipole correction, a 2×2 k-mesh and 0.03 eV of Gaussian smearing, from which the energies are extrapolated to none. r²SCAN+rVV10 (cutoff 570 eV) chose the structures. PBEsol (510 eV) and rev-vdW-DF2 (510 eV) relaxed those again wherever they give a value, with no wider search. All are on r²SCAN+rVV10's lattice. HSE06+D3(BJ) (510 eV) gives single points on r²SCAN+rVV10's structures. In the DFT code each final energy had a search for lower electronic states with collinear spins, which doesn't try every magnetic order. There is no spin–orbit, zero-point or thermal term, and no vibrations were calculated. The free atom is in each method's lowest state, which needn't be the real atom's.", "search": "The learned potentials PET-MAD-S v1.6.0 and PET-OMat-S v1.0.0 (with D3) and a third one relaxed 510 random, grown and altered starts, and any that split or came within 4.3 Å of its periodic image was dropped. r²SCAN+rVV10 at 450 eV on a 1×1 k-mesh shifted off Γ began to relax 23 of their low structures, and went on with 8, of which 4 had the full settings. A potential also chose some of the relaxations' steps, but every structure here ends on DFT's own forces (at most 0.06 eV/Å, or 0.08 in the other relaxed methods).", "definitions": "A cluster is heaped if an atom sits on top of others, or stands over 1.2 Å above one and clearly further from the slab, so an upright one counts. Any other is called flat, and can be tilted, puckered or even three-dimensional. Either may be a saddle. One under which a bond of the slab has parted counts apart, as reacted. Reactions, alloying and defects weren't searched for. But for their difference, the energies are of the lower of flat and heaped, and a positive binding is a gain.", "known_errors": "This method missed our own marks against measurements. In r²SCAN+rVV10, dimers' binding on metals had a median error of 47% (0.09 eV; always guessing the measured median gives 34%), too strong in 6 of 14, with the right sign in 10 of 11 changes over 0.1 eV. Lone atoms' binding, nearly all on metals, had a median error of 26% (0.53 eV; always guessing the measured median gives 15%), too strong in 21 of 26, with the right sign in 48 of 62 changes over 0.1 eV. Whether the flat cluster of six is the lower gave the observed wetting in 50 of 59 pairs, and wrongly said 'wets' in 9 and 'does not wet' in 0, while guessing that metals alone are wetted gets 50. No nitride, silica or passivated face was among these. A search of twice the effort from another seed, on 25 random pairs of this sort, ended over 0.1 eV lower for 8 of 129 structures and as much higher for 1 (by at most 1.2 eV, or 11% of that one's binding against free atoms). It found 6 forms that the first hadn't, and missed 3. With a denser mesh (and a metal one layer thicker) or a wider sheet, the binding per atom of 12 clusters of four against free atoms moved by at most 0.09 eV (2%). Heaped less flat moved by at most 0.11 eV (10% of its mean size), but for one case whose new search missed the lowest heap, by 2.0 eV.", "doubts": ["Bulk Pd is magnetic in r²SCAN+rVV10, which the real metal isn't."], "note": "Its flat form's atoms differ in height by 1.2 Å, so that form isn't a level layer.", "energies_eV": {"heaped less flat, for the whole cluster (positive if flat is lower)": {"r²SCAN+rVV10": -0.05, "PBEsol": -0.09, "rev-vdW-DF2": -0.09, "HSE06+D3(BJ)": 0.04}, "binding per atom, against lone adatoms": {"r²SCAN+rVV10": 1.11, "PBEsol": 1.21, "rev-vdW-DF2": 1.03, "HSE06+D3(BJ)": 0.81}, "binding of the last atom, against a lone adatom": {"r²SCAN+rVV10": 1.55, "PBEsol": 1.76, "rev-vdW-DF2": 1.49}, "energy per atom over the bulk metal": {"r²SCAN+rVV10": 1.5, "PBEsol": 1.53, "rev-vdW-DF2": 1.38}, "binding per atom, against free atoms": {"r²SCAN+rVV10": 2.94, "PBEsol": 2.92, "rev-vdW-DF2": 2.64, "HSE06+D3(BJ)": 2.36}, "binding against two clusters, of 4 and 2 atoms": {"r²SCAN+rVV10": 2.12, "PBEsol": 2.11, "rev-vdW-DF2": 1.84, "HSE06+D3(BJ)": 1.87}, "binding against two clusters, of 3 and 3 atoms": {"r²SCAN+rVV10": 2.49, "PBEsol": 2.89, "rev-vdW-DF2": 2.56}}, "agreement_on_the_sign": {"heaped less flat, for the whole cluster (positive if flat is lower)": "too close to tell, as a value is within 0.05 eV of zero", "binding per atom, against lone adatoms": "all 4 methods agree"}, "structures_in_r²SCAN+rVV10": {"surface_cell_ang": [[12.58, 0.0], [-6.29, 10.89]], "flat": {"shape": "three-dimensional", "raised_atoms": 0, "distances_between_neighbours_ang": [2.51, 2.54, 2.54, 2.56, 2.57, 2.66, 2.71, 2.72, 2.74], "each_atom's_nearest_in_the_slab_ang": ["O 2.33, O 2.55, O 2.64", "Al 2.47", "O 2.23, O 2.35, O 2.55", "O 2.24, O 2.44, O 2.48", "Al 2.47", "Al 2.46"], "heights_over_the_clean_slab's_highest_atom_but_H_ang": [1.68, 2.84, 1.63, 1.67, 2.88, 2.83], "largest_move_of_a_slab_atom_but_H_ang": 0.49, "bader_charge_e": -0.4, "atoms'_Hirshfeld_moments_muB": [-0.5, -0.2, -0.5, -0.3, -0.2, -0.2], "moment_of_the_cell_muB": -2.0, "highest_filled_and_lowest_empty_level_on_the_mesh_from_the_vacuum_eV": [-4.63, -4.1], "binding_within_the_cluster_lifted_off_and_frozen_eV": 11.36, "binding_of_that_frozen_cluster_to_the_slab_eV": 6.26, "distance_to_its_periodic_image_ang": 7.9, "atoms_from_its_middle_ang": ["Pd -0.17 -0.61 -0.57", "Pd 0.46 1.60 0.58", "Pd -1.97 1.46 -0.63", "Pd 2.41 0.21 -0.58", "Pd -2.37 -0.72 0.63", "Pd 1.65 -1.94 0.58"], "nearest_slab_atoms_ang": ["O -3.01 0.61 -2.42", "O 2.34 1.52 -2.40", "O -1.22 -1.53 -2.43", "O -2.09 3.02 -2.38", "O 3.96 -0.49 -2.34", "Al 1.70 -2.54 -1.81", "Al 0.78 2.10 -1.81", "Al -2.78 -1.02 -1.79", "O 1.42 -0.96 -2.54", "O -0.40 1.08 -2.59", "Al -0.09 -0.49 -3.41", "Al -1.83 1.57 -3.66", "Al 2.58 0.03 -3.65"]}, "heaped": {"shape": "three-dimensional", "raised_atoms": 1, "distances_between_neighbours_ang": [2.52, 2.58, 2.61, 2.61, 2.62, 2.62, 2.66, 2.67, 2.68, 2.76, 3.07, 3.07], "each_atom's_nearest_in_the_slab_ang": ["O 2.15", "O 2.18, O 2.31", "Al 2.44", "O 2.25", "Al 4.23", "Al 2.50"], "heights_over_the_clean_slab's_highest_atom_but_H_ang": [1.87, 1.64, 2.84, 1.94, 3.88, 2.91], "largest_move_of_a_slab_atom_but_H_ang": 0.43, "bader_charge_e": -0.35, "atoms'_Hirshfeld_moments_muB": [0.4, 0.4, 0.0, 0.6, 0.2, 0.2], "moment_of_the_cell_muB": 2.0, "highest_filled_and_lowest_empty_level_on_the_mesh_from_the_vacuum_eV": [-4.58, -4.11], "binding_within_the_cluster_lifted_off_and_frozen_eV": 12.35, "binding_of_that_frozen_cluster_to_the_slab_eV": 5.32, "distance_to_its_periodic_image_ang": 8.5, "atoms_from_its_middle_ang": ["Pd -1.21 -1.44 -0.65", "Pd 1.35 0.24 -0.87", "Pd 1.20 -2.07 0.33", "Pd -1.59 1.05 -0.58", "Pd -0.24 -0.08 1.36", "Pd 0.48 2.31 0.40"], "nearest_slab_atoms_ang": ["O -1.77 -1.41 -2.72", "O 0.91 -0.80 -2.74", "O -1.00 1.24 -2.74", "O 1.77 1.65 -2.66", "Al 1.15 -2.42 -2.08", "Al 0.24 2.31 -2.09", "Al -3.33 -0.84 -2.23", "O 3.43 -0.34 -2.65", "O -3.57 0.80 -2.65", "O -0.12 -3.43 -2.68", "Al 2.06 0.18 -3.90", "O -2.65 3.21 -2.63", "Al -0.62 -0.31 -3.61"]}}, "states_in_HSE06+D3(BJ)": {"flat": {"moment_of_the_cell_muB": -2.0, "highest_filled_and_lowest_empty_level_on_the_mesh_from_the_vacuum_eV": [-5.2, -3.83]}, "heaped": {"moment_of_the_cell_muB": 2.0, "highest_filled_and_lowest_empty_level_on_the_mesh_from_the_vacuum_eV": [-5.0, -3.69]}, "clean slab": {"band_edges_from_the_vacuum_on_a_3x3_mesh_through_Gamma_eV": [-7.36, -1.19]}, "D3's_part_of_heaped_less_flat_which_can_jump_with_coordination_eV": 0.19}, "lone_adatom": {"binding_against_the_free_atom_eV": {"r²SCAN+rVV10": 1.84, "PBEsol": 1.7, "rev-vdW-DF2": 1.61, "HSE06+D3(BJ)": 1.55}, "in_r²SCAN+rVV10": {"each_atom's_nearest_in_the_slab_ang": ["O 2.12, Al 2.38"], "heights_over_the_clean_slab's_highest_atom_but_H_ang": [1.91], "largest_move_of_a_slab_atom_but_H_ang": 0.33, "bader_charge_e": -0.1, "atoms'_Hirshfeld_moments_muB": [0.0], "moment_of_the_cell_muB": 0.0, "highest_filled_and_lowest_empty_level_on_the_mesh_from_the_vacuum_eV": [-4.72, -2.92]}}, "free_atom's_unpaired_electrons": {"r²SCAN+rVV10": 0.0, "PBEsol": 0.0, "rev-vdW-DF2": 0.0, "HSE06+D3(BJ)": 0.0}, "bulk_metal_cohesive_energy_eV": {"r²SCAN+rVV10": 4.44, "PBEsol": 4.44, "rev-vdW-DF2": 4.02}, "clean_slab_in_r²SCAN+rVV10": {"band_edges_from_the_vacuum_on_a_3x3_mesh_through_Gamma_eV": [-6.64, -1.28]}, "other_runs": "Those of the lone adatom, the clean slab and the other references are in this pair's record of two atoms, and each smaller cluster's in its own.", "run_times": ["relaxations with a learned potential, and not DFT, 5 runs (146 atoms): 1 to 34 s each on one shared H100.", "search for a cluster's structures on the learned potential PET-MAD-S v1.6.0 (146 atoms): 1,242 s on 8 vCPUs (AMD EPYC).", "search for a cluster's structures on the learned potential PET-OMat-S v1.0.0 (146 atoms): 1,075 s on 8 vCPUs (AMD EPYC).", "r²SCAN+rVV10 points of a first look at a cluster, in the DFT code, 10 runs (146 atoms): 94 to 569 s each on 8 vCPUs (AMD EPYC, AMD EPYC 9755, Intel Xeon).", "r²SCAN+rVV10 points of a first look at a cluster (first steps chosen on PET-OMat-S v1.0.0, corrected to them), in the DFT code, 7 runs (146 atoms): 123 to 436 s each on 8 vCPUs (AMD EPYC, Intel Xeon).", "r²SCAN+rVV10 points of a first look at a cluster (first steps chosen on PET-MAD-S v1.6.0, corrected to them), in the DFT code, 6 runs (146 atoms): 144 to 377 s each on 8 vCPUs (AMD EPYC, AMD EPYC 9755, Intel Xeon).", "r²SCAN+rVV10 points that relax a cluster (first steps chosen on PET-MAD-S v1.6.0, corrected to them), in the DFT code, 3 runs (146 atoms): 140 to 525 s each on 8 vCPUs (AMD EPYC, AMD EPYC 9755, Intel Xeon).", "r²SCAN+rVV10 points that relax a cluster (first steps chosen on PET-OMat-S v1.0.0, corrected to them), in the DFT code, 4 runs (146 atoms): 293 to 928 s each on 8 vCPUs (AMD EPYC 9755).", "r²SCAN+rVV10 points that relax a cluster, in the DFT code (146 atoms): 607 s on 8 vCPUs (AMD EPYC 9755).", "r²SCAN+rVV10 points that relax a cluster, with the search for lower states (first steps chosen on PET-MAD-S v1.6.0, corrected to them), in the DFT code, 3 runs (146 atoms): 531 to 1,059 s each on 16 vCPUs (AMD EPYC, AMD EPYC 9755).", "r²SCAN+rVV10 points that relax a cluster, with the search for lower states (first steps chosen on PET-OMat-S v1.0.0, corrected to them), in the DFT code (146 atoms): 4,582 s on 16 vCPUs (AMD EPYC 9755).", "PBEsol points that relax a cluster, with the search for lower states (first steps chosen on PET-MAD-S v1.6.0, corrected to them), in the DFT code, 2 runs (146 atoms): 553 to 1,040 s each on 16 vCPUs (Intel Xeon 6975P-C, Intel Xeon Platinum 8488C).", "rev-vdW-DF2 points that relax a cluster, with the search for lower states (first steps chosen on PET-MAD-S v1.6.0, corrected to them), in the DFT code, 2 runs (146 atoms): 597 to 712 s each on 16 vCPUs (Intel Xeon, Intel Xeon 6975P-C).", "HSE06+D3(BJ) single point of a cluster on its slab, with the search for lower states, in the DFT code, 2 runs (146 atoms): 3,882 to 5,704 s each on 32 vCPUs (AMD EPYC 9755).", "r²SCAN+rVV10 single points of a cluster lifted off its slab, with the search for lower states, in the DFT code, 2 runs (6 atoms): 231 to 305 s each on 8 vCPUs (AMD EPYC 9755)."]}